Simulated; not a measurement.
{"formula": "HfNiSi2", "space_group": "Immm", "property": "Bader charges", "method": {"name": "r²SCAN, with Bader's analysis of the density", "program": "our DFT code", "known_error": "In our tests on over 100 crystals, our DFT code's and VASP's mean charges of an element differed by 0.01 e in the median, and by about 0.3 e at most, in perchlorates, where our DFT code's match a calculation with all the electrons."}, "notes": ["Sites are numbered by element in the order of the structure's list, and are given only where an element's atoms differ by 0.05 e or more.", "A Bader charge is not an oxidation state: in a salt it's usually smaller, and in an alloy it also counts how the atoms share the space.", "Our own script averages the atoms' charges, and gives any maximum of the density on a bond between two like atoms of a non-metal or metalloid to those atoms.", "Electrons between the atoms, as in an electride, count as an atom's unless the density has a maximum there.", "The values leave out spin–orbit coupling."], "values": {"mean_charges_e": {"Hf": 1.49, "Ni": -0.54, "Si": -0.47}, "charges_of_unlike_sites_e": {"Si1": -0.99, "Si2": -0.43, "Si3": -0.28, "Si4": -0.4, "Si5": -0.37}, "mean_basin_volumes_Å3": {"Hf": 13.3, "Ni": 12.1, "Si": 15.3}}, "structure": {"cell": {"a": 5.128, "b": 7.637, "c": 17.159}, "sites": [["Hf", "4i", 0, 0, 0.1387], ["Hf", "8l", 0, 0.2554, 0.4045], ["Ni", "4g", 0, 0.2547, 0], ["Ni", "8k", 0.25, 0.25, 0.25], ["Si", "4e", 0.2615, 0, 0], ["Si", "4f", 0.2678, 0.5, 0], ["Si", "4i", 0, 0, 0.2933], ["Si", "4j", 0.5, 0, 0.214], ["Si", "8l", 0, 0.3496, 0.1402]], "relaxed_in": "r²SCAN", "starting_structure": "a guess, made by putting other elements into another crystal's structure, and relaxing or resizing it with learned potentials"}, "ground_state": {"method": "r²SCAN", "program": "our DFT code", "energy_above_hull_meV_per_atom": 31, "magnetic_order": "none"}, "run_times": {"this_property": ["Our DFT code, r²SCAN single point with Bader charges (24 atoms, 320 k-points): 39 s on 16 vCPUs (Intel Xeon)."]}}